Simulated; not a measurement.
{"material": "amorphous Ge₃₆Sb₁₂Se₂₇Te₂₅", "family": "chalcogenide glasses", "design": {"Ge": 36, "As": 0, "Sb": 12, "Si": 0, "Ga": 0, "chalcogens": {"Se": 52, "Te": 48}}, "nominal_atomic_percent": {"Ge": 36, "Sb": 12, "Se": 27.04, "Te": 24.96}, "method": "One small cell of this glass, which a learned potential quenched from the melt. r²SCAN-D3 in the DFT code relaxed the atoms without spin, in a cell whose volume the potential had set, and HSE06 was run on the result. A gap lies between a cell's highest filled and lowest empty levels at Γ. The gap without tail states leaves about four orbitals per hundred atoms out of each band. The formation energy is from the elements' crystals, with no correction. The quench is many orders of magnitude faster than any real melt's, and the glass has no hydrogen or pores, so a deposited film may be denser or lighter. This composition may crystallise or unmix when it is really melted. In tests r²SCAN-D3 lowered the potential's resting cells by 20 to 75 meV/atom, so the potential's structures are approximate.", "check_against_measurements": "None of these values has been checked against measurements.", "atoms_in_the_cell": {"Ge": 29, "Sb": 10, "Se": 22, "Te": 20}, "shows_crystalline_order": false, "formation_energy_ev_per_atom": -0.057, "r2scan_gap_ev": 0.579, "r2scan_gap_without_tail_states_ev": 1.213, "hse06_gap_ev": 0.86, "hse06_gap_without_tail_states_ev": 1.53, "relaxation": {"converged": true, "steps": 33, "energy_change_ev": -2.548, "largest_force_left_ev_per_angstrom": 0.052}, "structure_from_the_learned_potential": {"cubic_cell_side_angstrom": 13.478, "positions_angstrom": {"Ge": [[6.56, 11.451, 10.567], [3.329, 5.716, 13.095], [6.878, 7.19, 10.037], [9.414, 0.526, 3.44], [0.132, 1.412, 5.0], [4.073, 0.4, 6.527], [10.335, 2.046, 1.193], [6.539, 12.482, 7.131], [9.952, 13.273, 12.285], [8.175, 12.038, 0.326], [1.365, 8.792, 12.768], [10.012, 5.289, 11.331], [12.457, 11.242, 10.979], [12.456, 3.626, 8.388], [10.262, 12.146, 10.013], [6.878, 2.339, 1.361], [4.61, 3.936, 7.62], [1.952, 11.346, 4.277], [12.397, 5.117, 4.816], [7.143, 3.659, 9.757], [3.156, 9.888, 2.5], [8.119, 9.592, 3.122], [9.674, 5.883, 7.506], [9.45, 1.245, 7.391], [13.058, 2.161, 12.464], [5.021, 0.011, 12.881], [0.801, 8.462, 6.922], [1.478, 1.8, 2.859], [2.572, 4.993, 10.819]], "Sb": [[2.46, 7.371, 3.348], [4.499, 3.803, 1.256], [3.37, 8.895, 10.969], [6.267, 7.861, 5.632], [2.326, 4.85, 6.546], [7.636, 7.773, 1.182], [0.162, 12.129, 7.67], [9.42, 10.281, 8.108], [11.285, 9.601, 0.587], [9.758, 5.949, 4.084]], "Se": [[4.324, 12.494, 10.824], [10.452, 2.208, 12.11], [12.286, 5.918, 7.254], [6.531, 5.473, 8.052], [6.938, 1.449, 12.582], [6.433, 10.275, 8.317], [11.621, 2.713, 5.314], [1.076, 11.952, 10.172], [4.666, 7.688, 12.884], [1.542, 10.626, 0.797], [12.623, 8.867, 11.734], [3.583, 7.272, 5.875], [2.829, 6.86, 9.374], [7.004, 0.842, 3.189], [9.428, 11.547, 2.403], [5.763, 11.679, 0.76], [7.435, 5.276, 11.662], [8.732, 3.816, 1.535], [5.62, 2.319, 6.232], [9.857, 3.925, 9.132], [12.252, 9.867, 7.852], [11.395, 0.408, 8.752]], "Te": [[2.604, 10.72, 6.796], [5.857, 10.338, 4.282], [0.016, 8.354, 4.291], [12.898, 12.372, 4.497], [10.337, 6.806, 1.319], [9.623, 7.6, 9.667], [8.964, 9.836, 12.439], [2.867, 3.918, 3.742], [9.672, 8.601, 5.032], [1.01, 6.523, 0.633], [1.577, 1.696, 7.216], [6.484, 6.144, 3.327], [13.38, 4.532, 10.895], [3.007, 1.651, 0.138], [7.549, 0.303, 9.314], [9.053, 12.381, 5.899], [12.3, 12.55, 13.34], [3.548, 13.446, 3.862], [12.706, 3.29, 1.484], [4.057, 2.957, 10.025]]}}, "structure_relaxed_by_dft": {"cubic_cell_side_angstrom": 13.478, "positions_angstrom": {"Ge": [[6.729, 11.824, 10.266], [3.483, 5.794, 13.06], [6.345, 7.133, 9.955], [9.019, 0.547, 3.095], [0.246, 0.964, 5.049], [4.117, 0.51, 6.769], [9.939, 2.079, 1.142], [7.043, 12.599, 6.748], [9.933, 12.999, 12.197], [7.886, 11.876, 13.338], [1.38, 8.968, 13.173], [9.549, 5.555, 11.304], [12.478, 11.02, 10.862], [12.392, 4.046, 8.596], [10.166, 12.595, 9.724], [6.487, 2.386, 0.972], [4.277, 4.227, 7.405], [2.284, 11.079, 4.64], [12.653, 5.574, 5.223], [6.681, 3.632, 9.777], [3.228, 9.837, 2.621], [8.283, 9.639, 3.024], [9.599, 5.719, 7.503], [10.257, 1.381, 7.023], [12.733, 2.13, 12.385], [4.582, 0.008, 12.263], [1.807, 7.918, 7.056], [1.572, 1.315, 2.985], [2.479, 5.373, 10.804]], "Sb": [[2.88, 7.158, 3.379], [4.018, 3.568, 1.131], [3.562, 9.629, 11.724], [6.521, 8.01, 5.669], [1.584, 4.343, 6.489], [7.942, 7.635, 1.178], [0.718, 11.965, 8.076], [9.957, 10.468, 8.009], [11.443, 9.795, 0.709], [9.988, 5.9, 4.177]], "Se": [[4.481, 12.912, 9.97], [10.068, 1.99, 12.144], [12.085, 6.377, 7.582], [6.382, 5.49, 7.948], [6.626, 1.343, 12.293], [6.933, 10.512, 8.125], [11.695, 2.181, 5.172], [1.289, 11.807, 10.672], [4.798, 7.812, 13.253], [0.996, 10.443, 1.486], [12.721, 8.761, 12.035], [3.954, 7.118, 5.916], [2.819, 7.463, 9.804], [6.631, 0.689, 2.615], [9.357, 11.623, 2.061], [4.325, 11.557, 0.146], [6.998, 5.303, 11.639], [8.3, 3.89, 1.259], [5.508, 2.48, 6.339], [9.829, 3.928, 9.319], [12.65, 9.9, 8.275], [11.864, 0.54, 8.773]], "Te": [[3.014, 10.428, 7.165], [6.136, 10.437, 4.251], [0.315, 7.924, 4.484], [13.219, 11.84, 4.917], [10.611, 6.618, 1.473], [9.103, 7.562, 9.441], [9.148, 9.594, 12.434], [2.431, 3.763, 3.811], [9.818, 8.61, 4.973], [1.243, 6.568, 0.769], [1.566, 1.617, 7.357], [6.562, 6.261, 3.46], [13.294, 4.789, 11.071], [2.687, 1.719, 12.996], [7.947, 0.486, 9.087], [9.708, 12.348, 5.852], [12.233, 12.51, 13.354], [3.571, 13.355, 4.145], [12.348, 3.023, 1.449], [3.83, 3.299, 9.898]]}}, "run_times": ["a learned potential's quench at 0.5 K/ps in LAMMPS, 4 melts to a run, 4 runs (400 atoms): 4,493 to 4,625 s each on 4 vCPUs (Intel Xeon).", "a learned potential's quench of 6 small cells in LAMMPS (81 atoms): 282 s on 4 vCPUs (AMD EPYC).", "r²SCAN-D3 relaxation, 6 runs (81 to 83 atoms): 188 to 502 s each on 16 vCPUs (AMD EPYC, Intel Xeon).", "r²SCAN-D3 single point, 6 runs (81 to 83 atoms): 11 to 32 s each on 16 vCPUs (AMD EPYC, Intel Xeon).", "HSE06 single point, 6 runs (81 to 83 atoms): 36 to 106 s each on 16 vCPUs (AMD EPYC, Intel Xeon)."]}